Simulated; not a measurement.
{"material": "One layer of H-WTe₂ on one polar layer of α-In₂Se₃, in both of its polarities", "series": ["One layer of a semiconductor on one of α-In₂Se₃: the semiconductor, and with it the polar layer's strain changes", "One layer of H-WTe₂ on one polar layer: the polar layer, and with it that layer's strain changes"], "method": "Plane-wave PAW DFT in VASP, with static nuclei and a dipole correction, for a free-standing stack. It's relaxed in r²SCAN+rVV10 at 380 eV and 6×6 k-points, and again in each of rev-vdW-DF2 and optB86b-vdW, on that method's own lattice. The cell has 2×2 of the semiconductor, on its own lattice, over √3×√3 of the polar layer, which is strained to fit it. Their lattices are 30° apart. HSE06-D3(BJ) gives single points on the r²SCAN+rVV10 structures, at 350 eV and 3×3 k-points. Levels are generalised Kohn–Sham ones, on the mesh and the lines of symmetry, or for HSE06 on its mesh and at the main method's edges and valleys. Spin–orbit coupling is left out unless it's named, and starts with spin were tried in r²SCAN+rVV10. Each layer's type of structure is assumed, and it may never have been made in that form. In each polarity, every registry in which the layers share a threefold axis was roughly relaxed in rev-vdW-DF2, with the semiconductor as it is and turned by 60°, and all methods take the lowest. No lower symmetry was tried. Where the gap is small in r²SCAN+rVV10, rev-vdW-DF2 and optB86b-vdW, the levels, the step and any moved electrons are from a single point with a smearing of 0.01 eV, in place of 0.05. Where a gap is closed, or so small that the smearing lets charge cross it, those k-points are too few. So unless a doubt says otherwise, the levels there, and any step and moved electrons, are from single points with 18×18 k-points and a smearing of 0.01 eV. Without spin–orbit coupling, so are the other polarity's step and levels, and the energy between the polarities, which then sets the binding energy of the one with the smaller gap. The structures keep the usual settings. The FFT grids are set by hand, so that compared runs share them, and VASP warns wherever one is under its accurate size.", "definitions": "The binding energy is against the layers alone on the same lattice, per area of one interface, and a spacing is between the facing planes of atoms. The potential's step is the electrostatic potential in the vacuum above less that below, and so is positive where the dipole points up. An electron's vacuum level is that much higher below than above. The polarisation is the dipole per area, which is ε₀ times the step. The moved electrons are those that cross the middle of a gap as the layers are put together. A layer's edge is its highest filled or lowest empty state that lies mostly on its atoms, and is null if under 70% of that state does, if it may be a nearly free state, if the filled and empty bands cross, or if none was among the calculated bands. An offset between the layers' edges is also null if it's under 0.2 eV and the bands overlap by over 0.05 eV.", "known_errors": ["These junctions weren't checked against measurements. The polar layer's strain moves its band edges, and a real junction would have a moiré in its place.", "These methods' gaps, HSE06's included, are usually under a free layer's quasiparticle gap, so they can close the gap, and move charge across it, where a real junction wouldn't."], "doubts": ["Some of these results are doubtful; see the notes after them."], "layers_from_the_bottom": [{"layer": "α-In₂Se₃", "structure": "of α-In₂Se₃'s type", "r²SCAN+rVV10": {"own_lattice_constant_A": 4.028, "strain_percent": 1.51, "size_of_its_own_step_V": 1.335}}, {"layer": "H-WTe₂", "structure": "trigonal prismatic (H)", "r²SCAN+rVV10": {"own_lattice_constant_A": 3.541, "strain_percent": 0.0, "size_of_its_own_step_V": 0.0}}], "polarities": {"its dipole towards the semiconductor, which lies on its fourfold side": {"spacing_A": {"r²SCAN+rVV10": 3.68}, "potential's_step_V": {"r²SCAN+rVV10": 1.394, "HSE06-D3(BJ)": 1.425}, "electrons_moved_up_to_the_semiconductor_1e12_per_cm2": {"r²SCAN+rVV10": [-2.2]}, "gap_eV": {"r²SCAN+rVV10": 0.738, "HSE06": 1.005}, "valence_and_conduction_edges_against_the_vacuum_above_eV": {"r²SCAN+rVV10": [-4.884, -4.147], "HSE06": [-5.004, -4.0]}, "their_places_in_the_common_cell's_folded_zone": {"r²SCAN+rVV10": ["K, with 0% and 100% on the layers from the bottom", "Γ, with 90% and 10% on the layers from the bottom"], "HSE06": ["K, with 0% and 100% on the layers from the bottom", "Γ, with 92% and 8% on the layers from the bottom"]}, "alignment": {"r²SCAN+rVV10": "staggered, with the valence edge on the semiconductor and the conduction edge on the polar layer", "HSE06": "staggered, with the valence edge on the semiconductor and the conduction edge on the polar layer"}, "semiconductor's_valence_and_conduction_edges_over_the_polar_layer's_eV": {"r²SCAN+rVV10": [0.508, 0.437], "HSE06": [0.607, 0.477]}, "semiconductor's_edges_against_the_vacuum_below_the_polar_layer_eV": {"r²SCAN+rVV10": [-6.278, -5.104], "HSE06": [-6.429, -4.947]}}, "its dipole away from the semiconductor, which lies on its sixfold side": {"spacing_A": {"r²SCAN+rVV10": 3.61}, "potential's_step_V": {"r²SCAN+rVV10": -0.821}, "electrons_moved_up_to_the_semiconductor_1e12_per_cm2": {"r²SCAN+rVV10": [-12.23]}, "gap_eV": {"r²SCAN+rVV10": -0.158}, "valence_and_conduction_edges_against_the_vacuum_above_eV": {"r²SCAN+rVV10": [-4.885, -5.043]}, "their_places_in_the_common_cell's_folded_zone": {"r²SCAN+rVV10": ["K, with 1% and 99% on the layers from the bottom", "Γ, with 76% and 24% on the layers from the bottom"]}, "alignment": {"r²SCAN+rVV10": "broken, or nearly so, with the valence edge on the semiconductor and the conduction edge on the polar layer"}, "semiconductor's_valence_and_conduction_edges_over_the_polar_layer's_eV": {"r²SCAN+rVV10": [null, 1.335]}, "semiconductor's_edges_against_the_vacuum_below_the_polar_layer_eV": {"r²SCAN+rVV10": [-4.064, -2.887]}}}, "changes_as_the_dipole_turns_towards_the_semiconductor": {"energy_meV_per_A2": {"r²SCAN+rVV10": 1.45}, "methods_agree_on_the_lower_polarity": "yes", "potential's_step_V": {"r²SCAN+rVV10": 2.215}, "mean_electrostatic_potential_at_the_semiconductor's_atoms_over_the_polar_layer's_V": {"r²SCAN+rVV10": 0.932}, "semiconductor's_valence_edge_over_the_polar_layer's_eV": {"methods_agree_on_the_sign": "yes"}, "semiconductor's_conduction_edge_over_the_polar_layer's_eV": {"r²SCAN+rVV10": -0.898, "methods_agree_on_the_sign": "yes"}}, "r²SCAN+rVV10_structure_with_the_dipole_towards_the_semiconductor": {"cell_A": [[6.1327, -3.5407, 0.0], [6.1327, 3.5407, 0.0], [0.0, 0.0, 28.0]], "fractional_positions": {"Se": "0.6669 0.9998 0.2505; 0.0000 0.0000 0.3564; 0.6645 0.0019 0.4891; 0.9998 0.3333 0.2505; 0.3333 0.3333 0.3556; 0.0019 0.3336 0.4891; 0.3333 0.6669 0.2505; 0.6667 0.6667 0.3563; 0.3336 0.6645 0.4891", "In": "0.3333 0.9999 0.2965; 0.0000 0.0000 0.4462; 0.6668 0.3333 0.2965; 0.3333 0.3333 0.4452; 0.9999 0.6668 0.2965; 0.6667 0.6667 0.4461", "Te": "0.8352 0.8315 0.6209; 0.8341 0.8324 0.7494; 0.8315 0.3334 0.6209; 0.8324 0.3335 0.7494; 0.3334 0.8352 0.6209; 0.3335 0.8341 0.7494; 0.3333 0.3333 0.6205; 0.3333 0.3333 0.7494", "W": "0.0000 0.0000 0.6852; 0.0005 0.4987 0.6851; 0.5009 0.0005 0.6851; 0.4987 0.5009 0.6851"}}, "notes_on_the_results": {"doubts": ["In r²SCAN+rVV10, rev-vdW-DF2 and optB86b-vdW the gap with the dipole away from the semiconductor is under 0.15 eV, or closed (bands that overlap can show as a negative gap, or as a small positive one). So small a gap is rough, since the k-mesh and the smearing can move it by a few hundredths of an eV or more.", "No result for rev-vdW-DF2, spin–orbit coupling: A gap is closed or nearly so, which needs a fine k-mesh. In this cell, spinors on that mesh would take too long.", "No result for HSE06: VASP's electrons didn't converge."]}, "run_times": ["r²SCAN+rVV10 relaxation in VASP, 5 runs (3 to 5 atoms): 51 to 255 s each on 8 vCPUs (AMD EPYC, Intel Xeon).", "rev-vdW-DF2 relaxation in VASP, 3 runs (3 to 5 atoms): 80 to 220 s each on 8 vCPUs (AMD EPYC, Intel Xeon).", "rev-vdW-DF2 relaxation in VASP, 8 runs (27 atoms): 332 to 970 s each on 32 vCPUs (AMD EPYC, Intel Xeon).", "r²SCAN+rVV10 relaxation in VASP, 2 runs (27 atoms): 684 to 1,626 s each on 32 vCPUs (AMD EPYC, Intel Xeon).", "r²SCAN+rVV10 single point and bands in VASP, 5 runs (27 atoms): 807 to 1,588 s each on 32 vCPUs (AMD EPYC, Intel Xeon).", "r²SCAN+rVV10 single points in VASP (12 atoms): 820 s on 16 vCPUs (Intel Xeon).", "rev-vdW-DF2 single point and bands in VASP, 5 runs (27 atoms): 479 to 1,067 s each on 32 vCPUs (AMD EPYC, Intel Xeon).", "rev-vdW-DF2 single point and bands with spin–orbit coupling in VASP, 3 runs (27 atoms): 3,298 to 4,306 s each on 32 vCPUs (AMD EPYC).", "rev-vdW-DF2 single points in VASP (12 atoms): 437 s on 8 vCPUs (AMD EPYC).", "optB86b-vdW relaxation in VASP, 3 runs (3 to 5 atoms): 72 to 238 s each on 8 vCPUs (AMD EPYC).", "optB86b-vdW relaxation in VASP, 2 runs (27 atoms): 456 to 855 s each on 32 vCPUs (AMD EPYC).", "optB86b-vdW single point and bands in VASP, 5 runs (27 atoms): 639 to 1,108 s each on 32 vCPUs (AMD EPYC, Intel Xeon).", "optB86b-vdW single points in VASP (12 atoms): 429 s on 8 vCPUs (AMD EPYC).", "r²SCAN+rVV10 single points with spin in VASP, 2 runs (27 atoms): 1,914 to 2,278 s each on 32 vCPUs (AMD EPYC).", "r²SCAN+rVV10 single points of the layers, together and alone, in VASP, 2 runs (27 atoms): 628 to 2,613 s each on 32 vCPUs (AMD EPYC, Intel Xeon).", "hybrid's single point in VASP, with no result: 19,039 s on 32 vCPUs (AMD EPYC).", "HSE06-D3(BJ) single point in VASP (27 atoms): 1,424 s on 32 vCPUs (AMD EPYC)."]}